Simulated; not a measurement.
{"property": "migration barrier, by several methods", "host": "RbF", "host_structure": "rock-salt", "defect": "vacancy of F", "charge": 1, "unpaired_electrons": 0, "definition": "One hop of an atom of F into the fully charged vacancy, over the shortest distance between two sites of that element (in r²SCAN's perfect crystal, 3.99 Å), counted from the lower of its two ends. It had one elastic band, and no other path or form was sought, so it needn't be the barrier to long-range diffusion. That charge needn't be the stable one.", "in_every_method": "The structures are r²SCAN's, in fixed supercells on the host's r²SCAN lattice, and the other methods' values are at those. A method shares the doubts of those that it builds on. There is no zero-point, thermal or spin–orbit term, and the two functionals have no added dispersion term. The supercells have no spin polarisation. A charged cell has a uniform background, and no correction, which would nearly cancel in a barrier.", "check_against_measurements": "The measured barriers were in cubic halides, LiH, MgO and SrTiO₃, and all but one were under 1 eV, so they say little of other oxides, nitrides or higher charges, whose errors may be several times as large.", "methods": [{"method": "r²SCAN", "program": "dft", "how": "Plane-wave PAW DFT at 520 eV, in 216 sites. The structures were relaxed with Γ alone, and the value is from single points with one mean-value k-point.", "known_error": "It missed 18 measured barriers of vacancies in simple salts and oxides by 0.10 eV on average (at worst 0.34 too low).", "barrier_eV": 0.59, "energies_of_the_band's_images_as_relaxed_eV": [0.0, 0.11, 0.49, 0.58, 0.49, 0.11, 0.0]}, {"method": "HSE06", "program": "dft", "how": "r²SCAN's value, plus the change from r²SCAN to HSE06 in self-consistent single points, in 64 sites at 520 eV with one mean-value k-point.", "known_error": "It missed 18 measured barriers of vacancies in simple salts and oxides by 0.12 eV on average (at worst 0.38 too low).", "barrier_eV": 0.6}, {"method": "RPA+ on r²SCAN's orbitals", "program": "dft", "how": "r²SCAN's value, plus the change from r²SCAN to exact exchange with random-phase correlation and a local short-range correction, evaluated once on r²SCAN's orbitals. That is for the whole cell of 64 sites at 500 eV, without the cores' correlation, at the one k-point (½, ½, 0).", "known_error": "It missed 18 measured barriers of vacancies in simple salts and oxides by 0.09 eV on average (at worst 0.33 too low). Another k-point moved its change by up to 0.24 eV in a test with a small gap, and by 0.03 or less in four others.", "barrier_eV": 0.65, "each_run_with_its_scf": ["10.2 minutes on 32 vCPUs, with 15 GiB", "10.2 minutes on 32 vCPUs, with 15 GiB"]}, {"method": "RPA+ on HSE06's orbitals", "program": "dft", "how": "HSE06's value, plus the change from HSE06 to exact exchange with random-phase correlation and a local short-range correction, evaluated once on HSE06's orbitals. That is for the whole cell of 64 sites at 500 eV, without the cores' correlation, at the one k-point (½, ½, 0).", "known_error": "It missed 18 measured barriers of vacancies in simple salts and oxides by 0.09 eV on average (at worst 0.34 too low). Other k-points moved its change by up to 0.05 eV in five hops in Si and Ge.", "barrier_eV": 0.65, "each_run_with_its_scf": ["11.5 minutes on 32 vCPUs, with 18 GiB", "12.7 minutes on 32 vCPUs, with 18 GiB"]}, {"method": "CCSD(T) embedded in RPA+", "program": "dft", "how": "The value in RPA+ on HSE06's orbitals, plus the change when coupled cluster with singles, doubles and perturbative triples replaces it for 64 electrons on and around 1 F and 7 Rb, in the same cell and at the same k-point. It keeps about 8 to 11 virtual natural orbitals for each occupied one, with an MP2 correction for more. The rest of the crystal stays in RPA+.", "known_error": "It missed 18 measured barriers of vacancies in simple salts and oxides by 0.09 eV on average (at worst 0.34 too low). A larger region or more virtual orbitals moved it by up to 0.03 eV in five simple closed-shell hops.", "barrier_eV": 0.65, "each_run_with_its_scf_and_rpa": ["38.6 minutes on 32 vCPUs, with 42 GiB", "39.9 minutes on 32 vCPUs, with 43 GiB"]}], "warnings_in_those_runs": {"correlation_precision": "With these settings, the correlated method runs partly below double precision."}, "structures": {"about": "r²SCAN's places in the smaller cell, in Å, of the atoms near the change, at the minimum and then at the saddle, where like atoms are paired by nearness. A star marks CCSD(T)'s region.", "unit_cell_ang": [[5.639, 0.0, 0.0], [0.0, 5.639, 0.0], [0.0, 0.0, 5.639]], "supercell_ang": [[11.278, 0.0, 0.0], [0.0, 11.278, 0.0], [0.0, 0.0, 11.278]], "atoms": ["F* 0.00 0.00 0.00 → -1.36 0.38 1.36", "Rb* -2.77 0.00 -0.22 → -3.12 0.01 -0.40", "Rb* 0.22 0.00 2.77 → 0.40 0.01 3.12", "Rb* 0.06 2.83 -0.06 → -0.10 2.80 0.10", "Rb* 0.06 -2.83 -0.06 → -0.05 -2.90 0.05", "Rb* 0.08 0.00 -2.87 → 0.02 0.00 -2.88", "Rb* 2.87 0.00 -0.08 → 2.88 0.00 -0.02", "Rb* -2.77 2.99 2.77 → -2.62 2.80 2.62"]}, "run_times": ["r²SCAN relaxation of the crystal, in the DFT code (8 atoms): 10 s on 16 vCPUs (AMD EPYC).", "r²SCAN relaxation, in the DFT code, 4 runs (63 to 215 atoms): 14 to 62 s each on 16 vCPUs (AMD EPYC).", "r²SCAN elastic band, in the DFT code, 2 runs (63 to 215 atoms): 36 to 137 s each on 32 vCPUs (AMD EPYC).", "r²SCAN single point, in the DFT code, 4 runs (63 to 215 atoms): 9 to 66 s each on 16 vCPUs (AMD EPYC).", "HSE06 single point, in the DFT code, 2 runs (63 atoms): 42 to 44 s each on 16 vCPUs (AMD EPYC).", "RPA+ single point on r²SCAN's orbitals, in the DFT code, 2 runs (63 atoms): 616 to 617 s each on 32 vCPUs (AMD EPYC).", "RPA+ single point on HSE06's orbitals, in the DFT code, 2 runs (63 atoms): 690 to 766 s each on 32 vCPUs (AMD EPYC).", "CCSD(T) within RPA+ single point on HSE06's orbitals, in the DFT code, 2 runs (63 atoms): 2,321 to 2,395 s each on 32 vCPUs (AMD EPYC)."]}